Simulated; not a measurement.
{"property": "local vibrational modes of a defect", "host": "α-quartz SiO₂", "formula": "SiO2", "defect": "Ge on a site of Si paired with N on a site of O", "symbol": "Ge_Si–N_O", "charge": "+1", "space_group_of_the_host": "P3_221", "series": ["Local modes of N on a site of O paired with another defect, in α-quartz SiO₂", "Local modes of Ge_Si–N_O in α-quartz SiO₂, by charge", "Local modes of Ge_Si–N_O(+1) across hosts"], "method": "Every value is calculated by DFT, and not measured, in the plane-wave PAW program VASP 6.6.1, and is in the meta-GGA r²SCAN unless it's under another method's name. The cell has 72 sites, on the lattice of r²SCAN in our DFT code, with one mean-value k-point, a cutoff of 500 eV and the PAW files Ge_d, N_GW_new, O_GW_new and Si. Its charge has a uniform background, and its forces no correction for that. Each run began with a rough one in PBEsol, from neutral atoms, whose mismatch in charge can set off a BRMIX warning there. The form and spin that it starts from were the lowest at this charge in HSE06, in a search of many sites, shapes and spins in our DFT code, on an earlier build, in which this charge is stable for some Fermi levels. That leaves out states whose carrier spreads into the host's bands. Such a search misses a lower form in about 4% of cases. r²SCAN relaxed that start, and moved the light atom (N#1) by ±0.02 Å along three axes. The other force constants began as the perfect supercell's in r²SCAN, with guessed springs for new bonds. Those that a local mode needs were then calculated, by further moves along it, until at least 95% of it lay along calculated moves. That analysis is by our own code. To compare methods, the screened hybrid HSE06 and the GGAs PBEsol and RPBE were each set to relax the defect in that cell, and to move one light atom there along its stiffest axis. All keep that one lattice. Each method's own would change its values. There is no dispersion term, spin–orbit coupling, temperature or zero-point expansion of the lattice.", "lab_check": "For modes of heavier atoms, r²SCAN passed a check against 45 measured lines in semiconductors, with none in an oxide. It found no mode for one. Its harmonic values of the rest were 2.0% off on average and 9% at worst, and its changes between defects in one host were 8% off, with the right sign in 269 of the 270 that were over 3%. HSE06 was about 2% off, and PBEsol and RPBE 3 to 4% too low. Over both H and heavier atoms, 45 isotope shifts were 4.6% off. Most of the measured lines were read in abstracts, reviews and tables, and no mode in a gap of the host's bands was among them.", "known_error": "In 95 defects in oxides, nitrides and other crystals with wide gaps, a cell of about twice this size changed local modes by 0.5% on average and 2.6% at most, but for one that relaxed otherwise. A 2×2×2 k-mesh changed those of about 120 defects by 0.2% on average and 3% at most. Harder PAW files at 950 eV changed 115 defects' modes by 0.5% on average and 7% at most. Moving every atom changed three defects' by at most 0.2%. A mode near a band's edge can count as local in one cell and not in another, and one can be missed if it's weakly localised, above all in a gap, or if it lies mostly on a displaced neighbour. Under 1,000 cm⁻¹ HSE06's values, which come from its forces, are now and then rough. ", "definitions": "A local mode here lies outside the perfect crystal's phonon bands (over 1% above their top, or in a gap and 2.5% clear of them), and has at least 30% of its kinetic energy on the light atoms and their neighbours. The defect's other atoms may have modes of their own, which are given apart, and only where they were calculated and lie over 2% above the bands. The point group is that of the atoms within about 3 Å of the defect, to 0.05 Å. Modes that it makes degenerate are given as one, at their mean, since the cell's shape and its k-points can split them, and can lower the point group too. Wavenumbers are harmonic unless they're called anharmonic, and are for each element's commonest isotope. Whether a mode shows in infrared absorption or Raman scattering isn't calculated. A light atom's force constants and own wavenumbers are with every other atom held, along its three principal axes, and aren't lines of a spectrum. Its quartiles are those of the wavenumbers among which its kinetic energy along that axis is shared once all atoms move. Inside the host's bands these are rough, since they rest mostly on the perfect crystal's force constants, and are no sharp lines. A small v is a vacancy.", "structure_in_r²SCAN": {"shape": "One Ge lies on a 4-fold site of Si, with 3 O at 1.71 to 1.72 Å and 1 N at 1.90 Å. One N lies on a 2-fold site of O, with 1 Si at 1.79 Å and 1 Ge at 1.90 Å. Those two atoms are 1.90 Å apart.", "point_group": "C1", "atoms_Å": {"N#1": "0.000 0.000 0.000", "Si#2": "-1.032 0.766 -1.253", "Ge#3": "0.722 -1.529 0.858"}, "largest_force_left_eV/Å": 0.005}, "electrons_in_r²SCAN": {"net_spin_μB": 2, "moments_in_the_atoms'_spheres_μB": {"N#1": 1.28}, "least_gap_within_one_spin_at_the_k_point_eV": 1.33, "energies_of_other_net_spins_above_it_unrelaxed_eV": {"0 μB, with every electron paired (opposed spins weren't tried, and may lie lower)": 1.6, "4 μB": 6.42}}, "top_of_the_host's_phonon_bands_in_r²SCAN": "1226 cm⁻¹, from the force constants of a perfect cell of 144 sites. Those lack the long-range field of the longest longitudinal optical waves, which may lie higher, or in a gap. Without that field a gap among the optical bands can also close, and a mode in it then isn't listed.", "local_modes": "In r²SCAN none was found about N#1, whose motion is shared among the host's own modes, or only weakly localised.", "light_atoms_in_r²SCAN": [{"atom": "N#1", "neighbours_Å": {"Si#2": 1.795, "Ge#3": 1.896}, "angle_between_them_°": 152, "principal_axes": [{"axis": "-0.49 0.64 -0.59", "force_constant_eV/Å²": 31.3, "own_wavenumber_cm⁻¹": 780, "quartiles_cm⁻¹": [830, 830, 830]}, {"axis": "0.32 0.76 0.56", "force_constant_eV/Å²": 5.83, "own_wavenumber_cm⁻¹": 337, "quartiles_cm⁻¹": [260, 360, 380]}, {"axis": "0.81 0.09 -0.58", "force_constant_eV/Å²": 3.86, "own_wavenumber_cm⁻¹": 274, "quartiles_cm⁻¹": [190, 290, 330]}]}], "own_wavenumber_of_N#1_along_its_stiffest_axis": {"by_method_cm⁻¹": {"r²SCAN": 780, "HSE06": 763, "PBEsol": 812, "RPBE": 786}, "methods'_range_as_%_of_their_mean": 6.2}, "bonds_by_method_Å": {"N#1–Si#2": {"r²SCAN": 1.795, "HSE06": 1.81, "PBEsol": 1.766, "RPBE": 1.78}}, "host_crystal": {"primitive_cell_Å": ["4.9192 0.0000 0.0000", "-2.4596 4.2602 0.0000", "0.0000 0.0000 5.4160"], "supercell_matrices": {"72 sites": [[-1, -2, -1], [1, 2, -1], [2, 0, -1]]}}, "run_times": ["r²SCAN relaxation, force constants and local modes, in VASP, in the small cell (72 atoms): 1,513 s on 16 vCPUs (AMD EPYC).", "HSE06 relaxation and displacements, in VASP, in the small cell (72 atoms): 2,080 s on 32 vCPUs (AMD EPYC).", "PBEsol relaxation and displacements, in VASP, in the small cell (72 atoms): 556 s on 16 vCPUs (AMD EPYC).", "RPBE relaxation and displacements, in VASP, in the small cell (72 atoms): 638 s on 16 vCPUs (Intel Xeon).", "r²SCAN single point at another spin, in VASP, in the small cell, 2 runs (72 atoms): 88 to 126 s each on 16 vCPUs (AMD EPYC, Intel Xeon)."]}